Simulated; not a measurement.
{"film": "amorphous Ga–Zn oxide (Ga:Zn = 1:2)", "defect": "one H in an oxygen vacancy", "series": "Single H atoms in oxygen vacancies in amorphous Ga–Zn oxide (Ga:Zn = 1:2), from site to site", "method": "Plane-wave PAW DFT in our DFT code, at the one k-point (¼, ¼, ¼) and at the film's own fixed lattice. r²SCAN found the structures, with the middle of a smooth cutoff at 330 eV in the searches and then at 540 eV. HSE06, DD-PBE0 and HISS are single points at those structures, at 510 eV. DD-PBE0 has 1/ε∞ = 0.302 of exact exchange, by the film's calculated ε∞, and HISS is a double range-separated hybrid. An even number of electrons was relaxed without spin, and then tested for a lower magnetic state in r²SCAN, but in the hybrids only at saddles with a narrow gap. \"HSE06, relaxed\" is no single point, but has each structure converged again in HSE06. At each charge DFT relaxed starting structures about the site, and for a full shell that stayed there a learned potential proposed more. The lowest form at the site was taken, which needn't be the lowest in the cell. Where hops were searched, it then settled, step by step, into any lower minimum that it reaches with its electrons kept, either over less than 0.2 eV or, if that minimum is no hop away, by a way no higher than its lowest hop. Values are for the settled form unless they say otherwise. Only forms with the H on metal were searched, and a hydroxyl beside trapped electrons may lie lower. Further electrons count as the defect's if a metal within 4.2 Å of the H has a good share of them, so their trap may be a new bond beside it. Some starts at −1 moved metals or an O by 1 to 3 Å to make room for one, and how fast such a form arises is unknown. The learned potential followed up only the first round of those starts, and only where that gave a new or lower form. A hop moves an O or H by over 1.5 Å to another site, or changes what an H is bonded to. It keeps any trapped electrons at every minimum and saddle on its way, and in r²SCAN has a barrier back of at least 0.15 eV. Its barrier is r²SCAN's highest saddle over the start, with no zero-point energy or correction for images. Where it has several, those within 0.1 eV of that one were tested too, and some lower ones, as where its prefactor is large. Its rate adds the waiting time over any of them that lengthens the wait by a quarter or more in some method. An untested one may still be the slowest. A rate is along that one way, and counts no time in any minimum but the start. A hop's end may fall further. A single hop may be undone, so these aren't the activation energies of diffusion. Climbing-image nudged elastic bands (NEBs) ran towards the likeliest neighbouring minima. A saddle was sought at each hump, and any that converged was relaxed down both sides, until saddles, or NEBs with no hump, joined the two ends, or a few rounds had run. The lowest hops found are given, with each sort of end in turn. Rates are from harmonic transition-state theory with quantum modes and no thermal expansion, times Skodje and Truhlar's tunnelling factor for a parabolic barrier. A prefactor is one saddle's rate divided by exp(−barrier/kT), so it includes the zero-point energy, which the barrier leaves out. Every method's rate has r²SCAN's prefactor, in which any other mode within 15 cm⁻¹ of zero counts as 15. The modes are the whole cell's, at the lower cutoff. Structures and charges are r²SCAN's. In, Ga and Zn count as bonded to O within 2.65, 2.35 and 2.5 Å, and to H within 2.45, 2.2 and 2.25. A bond to O is broken or made if it passes that by 0.15 Å on both sides. Coordinates are in Å from the O, the vacant site, the H or the middle of two H.", "film's_making": "The film is modelled by 7 cubic, periodic and stoichiometric cells of 156 atoms, with no surface and no hydrogen of their own. A learned potential cooled each from a melt, at 30 K/ps from 1,900 to 700 K, at no pressure. Most compositions were cooled more slowly, but those like this one then tend to crystallise. 1 more of this film's cells was dropped for beginning to crystallise. r²SCAN relaxed the cells to zero pressure, though a cube keeps a shear stress of about 1 GPa, and aged them: it put a vacancy (neutral, and +2) or a proton at each O, or a hydride beside each metal atom, relaxed, undid that and relaxed again, and kept any form that was over 0.04 eV lower with no O–O or metal–metal bond. A wider search can still find lower ones. A sputtered or ALD film isn't made so, and its structure may differ.", "known_errors": "At 34 sites r²SCAN's search was repeated with twice the effort and another seed. Of their 50 lowest barriers, 37 stayed within 0.05 eV. The rest moved by a median of 24%, and three several-fold, mostly as the defect began in another form. At the full cutoff and with opposite finite differences, 12 hops' r²SCAN prefactors moved by 0.08 of a decade (root mean square; 20%), but the harmonic approximation itself wasn't tested. Converged again in cells eight times as large, in r²SCAN at the lower cutoff, 61 barriers moved by 0.10 eV (root mean square; 12% of their mean), and most where the defect rearranges the film widely. Nine more had saddles whose filled level lay over r²SCAN's conduction edge or within 0.3 eV of it, and at least four of those ionised. Even with their electrons kept at the defect, the nine fell by 25% on average (17% in HSE06 at those structures), and two by over 75%. At the same structures, 31 r²SCAN barriers differed in VASP by 0.05 eV (root mean square; 6%). Against the RPA at the same structures, 36 barriers of defects with H were on average 12% lower in r²SCAN, and 7 to 8% in HSE06 and DD-PBE0, while HISS's scattered by 12%. For 24 of bare vacancies, the root mean square difference was 5% in HSE06 and DD-PBE0, 10% in r²SCAN and 14% in HISS.", "lab_check": "We found no measured barrier or rate that is known to be this defect's, so these values are unchecked. Models of films' anneals and transistors' drift that were built on like calculations have missed their tests against measurements.", "cell": {"atoms": "Ga24 Zn48 O84", "side_Å": 12.45, "film's_density_g/cm³": 5.14}, "site": "cell 2, site 134 (Zn4), an O that was chosen at random, apart from its cell's others, but its defect then led to a lower form of the cell, in which it needn't be a typical one", "charges": [{"charge": "+1", "start": {"vacant_O_site_in_the_perfect_film": {"its_metals_(and_how_many_O_each_has)": "Zn at 1.96 Å (4 O), Zn at 1.98 Å (4 O), Zn at 2.01 Å (4 O), Zn at 2.04 Å (4 O)", "Bader_charge_e": -1.28, "electron's_potential_energy_over_the_mean_at_O_eV": 0.07}, "hydrogen_is": "H on metal", "hydrogen": [{"nearest_O_Å": 2.941, "its_metals": "Zn at 1.71 Å (3 O), Zn at 1.75 Å (3 O)", "Bader_charge_e": -0.45}]}, "search": "36 relaxations at neighbouring places, 25 NEBs and 32 saddles", "hops": [{"hop": "from H on metal to a hydroxyl", "saddles_on_the_way": 3, "H_moves_Å": [2.73], "film's_change": {"furthest_move": "Zn by 1.05 Å", "move_over_0.5_Å": "3 Zn and 1 Ga", "bonds_broken": "3 Zn–O", "bonds_made": "1 Ga–O and 2 Zn–O"}, "saddle": {"its_unstable_mode_moves_most": "H", "hydrogen": [{"nearest_O_Å": 1.492, "its_metals": "Zn at 1.84 Å (3 O), Zn at 2.19 Å (3 O)", "Bader_charge_e": -0.06}], "atoms_within_3.5_Å_of_the_moving_H_xyz": "H 0.00 0.00 0.00; O 1.13 0.64 -0.74; Zn -1.69 0.73 0.00; Zn -0.44 -2.13 -0.24; Ga 2.11 -0.82 -0.12; Zn -0.09 -1.01 2.13; O -1.50 0.93 -1.99; O 1.76 -1.33 1.63; Zn 0.38 0.88 -2.59; O -1.08 2.43 0.80; O 1.45 -2.19 -1.18; Zn 2.26 2.27 -0.29; O 2.12 1.87 1.55; O -1.43 -2.36 -1.90; Zn 0.56 2.17 2.61; Zn -2.31 -0.77 -2.50", "imaginary_wavenumber_cm⁻¹": 1286}, "end": {"hydrogen_is": "a hydroxyl", "hydrogen": [{"nearest_O_Å": 0.974, "next_O_Å": 2.23, "between_those_O_Å": 3.17, "nearest_O's_metals": "Ga at 1.94 Å (4 O), Zn at 2.10 Å (4 O), Zn at 2.13 Å (4 O)", "Bader_charge_e": 0.58}], "trapped_electrons": {"of_the_highest_filled_level": "Zn with 3 O has 16% (and gains 0.39 e), Zn with 3 O has 15% (and gains 0.38 e), Zn with 3 O has 14% (and gains 0.41 e)", "closest_of_those_metals": "Zn–Zn at 2.52 Å, against 2.91 in the perfect film"}}, "end_over_the_start_eV": {"r²SCAN": 0.2, "HSE06": 0.16, "DD-PBE0": 0.25, "HISS": 0.44, "HSE06, relaxed": 0.16}, "barrier_eV": {"r²SCAN": 1.59, "HSE06": 1.65, "DD-PBE0": 1.76, "HISS": 1.99, "HSE06, relaxed": 1.65}, "barrier's_range_across_methods": {"eV": 0.4, "percent_of_their_mean": 23}, "repeats": [{"method": "r²SCAN in VASP 6.6.1, with its usual PAW potentials (In_d, Ga_d, Zn, O and H), at 600 eV and at the same k-point and structures. Where a filled level lies within 0.5 eV of the conduction edge, the lower of a singlet and a triplet is taken. A charged cell's PBEsol start warns of BRMIX, as it begins from neutral atoms.", "barrier_eV": 1.55}], "zero-point_change_eV": -0.1, "rates": {"100 °C": {"prefactor_THz": 2700.0, "log10_of_the_rate_per_second": {"r²SCAN": -6.1, "HSE06": -6.8, "DD-PBE0": -8.3, "HISS": -11.4, "HSE06, relaxed": -6.8}, "range_in_decades": 5.3, "H's_rate_over_D's": 3.8}, "250 °C": {"prefactor_THz": 800.0, "log10_of_the_rate_per_second": {"r²SCAN": -0.4, "HSE06": -1.0, "DD-PBE0": -2.0, "HISS": -4.2, "HSE06, relaxed": -1.0}, "range_in_decades": 3.8, "H's_rate_over_D's": 2.1}, "400 °C": {"prefactor_THz": 520.0, "log10_of_the_rate_per_second": {"r²SCAN": 2.8, "HSE06": 2.4, "DD-PBE0": 1.6, "HISS": -0.2, "HSE06, relaxed": 2.4}, "range_in_decades": 3.0, "H's_rate_over_D's": 1.8}}}, {"hop": "from H on metal to a hydroxyl", "saddles_on_the_way": 2, "H_moves_Å": [3.2], "film's_change": {"furthest_move": "Zn by 1.09 Å", "move_over_0.5_Å": "3 Zn", "bonds_broken": "3 Zn–O", "bonds_made": "2 Zn–O"}, "saddle": {"its_unstable_mode_moves_most": "H", "hydrogen": [{"nearest_O_Å": 1.515, "its_metals": "Zn at 1.85 Å (3 O), Zn at 1.87 Å (3 O)", "Bader_charge_e": -0.06}], "atoms_within_3.5_Å_of_the_moving_H_xyz": "H 0.00 0.00 0.00; O -0.65 0.99 0.95; Zn 0.02 0.49 -1.78; Zn 1.43 -1.18 0.27; O 1.91 0.20 1.69; Ga 0.27 0.59 2.51; O 0.67 2.25 -1.11; Zn 2.05 1.73 0.29; O -1.98 0.54 -1.76; Ga -0.34 2.75 0.41; Zn -2.63 -1.19 -1.20; O 0.85 -2.88 1.24; O -2.41 -2.20 0.62; O -0.55 -0.88 3.16; Zn -2.27 -1.23 2.35", "imaginary_wavenumber_cm⁻¹": 1197}, "end": {"hydrogen_is": "a hydroxyl", "hydrogen": [{"nearest_O_Å": 0.976, "next_O_Å": 2.07, "between_those_O_Å": 2.97, "nearest_O's_metals": "Ga at 1.91 Å (4 O), Ga at 1.91 Å (4 O)", "Bader_charge_e": 0.62}], "trapped_electrons": {"of_the_highest_filled_level": "Zn with 3 O has 16% (and gains 0.39 e), Zn with 3 O has 15% (and gains 0.43 e), Zn with 3 O has 13% (and gains 0.37 e)", "closest_of_those_metals": "Zn–Zn at 2.49 Å, against 2.91 in the perfect film"}}, "end_over_the_start_eV": {"r²SCAN": 0.08, "HSE06": 0.07, "DD-PBE0": 0.14, "HISS": 0.27, "HSE06, relaxed": 0.07}, "barrier_eV": {"r²SCAN": 1.61, "HSE06": 1.77, "DD-PBE0": 1.9, "HISS": 2.14, "HSE06, relaxed": 1.76}, "barrier's_range_across_methods": {"eV": 0.53, "percent_of_their_mean": 29}, "zero-point_change_eV": -0.1, "rates": {"100 °C": {"prefactor_THz": 810.0, "log10_of_the_rate_per_second": {"r²SCAN": -6.8, "HSE06": -8.9, "DD-PBE0": -10.7, "HISS": -14.0, "HSE06, relaxed": -8.8}, "range_in_decades": 7.2, "H's_rate_over_D's": 3.1}, "250 °C": {"prefactor_THz": 280.0, "log10_of_the_rate_per_second": {"r²SCAN": -1.0, "HSE06": -2.6, "DD-PBE0": -3.8, "HISS": -6.2, "HSE06, relaxed": -2.5}, "range_in_decades": 5.1, "H's_rate_over_D's": 2.0}, "400 °C": {"prefactor_THz": 190.0, "log10_of_the_rate_per_second": {"r²SCAN": 2.2, "HSE06": 1.1, "DD-PBE0": 0.1, "HISS": -1.8, "HSE06, relaxed": 1.1}, "range_in_decades": 4.0, "H's_rate_over_D's": 1.7}}}, {"hop": "H moves among the metals", "saddles_on_the_way": 1, "H_moves_Å": [4.5], "film's_change": {"furthest_move": "Zn by 0.70 Å", "move_over_0.5_Å": "2 Zn"}, "saddle": {"its_unstable_mode_moves_most": "H", "hydrogen": [{"nearest_O_Å": 2.211, "its_metals": "Zn at 1.71 Å (3 O), Zn at 2.09 Å (4 O)", "Bader_charge_e": -0.4}], "atoms_within_3.5_Å_of_the_moving_H_xyz": "H 0.00 0.00 0.00; Zn -1.64 -0.48 0.11; Zn -0.57 2.01 -0.04; O -1.39 0.94 1.44; O 1.87 -1.05 -0.75; Zn 0.57 -0.85 -2.16; Zn 0.24 0.27 2.41; O -1.38 -0.85 -1.82; Zn 2.52 0.53 0.13; O 1.55 2.15 -0.52; O 2.08 0.31 1.99; O -2.10 2.13 -1.21; Zn -2.10 0.75 -2.58; Ga 2.25 -2.58 0.11; O 1.11 0.78 -3.22", "imaginary_wavenumber_cm⁻¹": 494}, "end": {"hydrogen_is": "H on metal", "hydrogen": [{"nearest_O_Å": 2.4, "its_metals": "Zn at 1.63 Å (3 O), Zn at 2.00 Å (4 O), Zn at 2.13 Å (4 O)", "Bader_charge_e": -0.46}]}, "end_over_the_start_eV": {"r²SCAN": 2.06, "HSE06": 2.12, "DD-PBE0": 2.14, "HISS": 2.24, "HSE06, relaxed": 2.11}, "barrier_eV": {"r²SCAN": 3.02, "HSE06": 3.09, "DD-PBE0": 3.11, "HISS": 3.24, "HSE06, relaxed": 3.09}, "barrier's_range_across_methods": {"eV": 0.22, "percent_of_their_mean": 7}, "zero-point_change_eV": -0.01, "rates": {"100 °C": {"prefactor_THz": 67.0, "log10_of_the_rate_per_second": {"r²SCAN": -26.9, "HSE06": -27.9, "DD-PBE0": -28.2, "HISS": -29.9, "HSE06, relaxed": -27.9}, "range_in_decades": 3.0, "H's_rate_over_D's": 1.5}, "250 °C": {"prefactor_THz": 67.0, "log10_of_the_rate_per_second": {"r²SCAN": -15.2, "HSE06": -15.9, "DD-PBE0": -16.2, "HISS": -17.4, "HSE06, relaxed": -15.9}, "range_in_decades": 2.1, "H's_rate_over_D's": 1.4}, "400 °C": {"prefactor_THz": 68.0, "log10_of_the_rate_per_second": {"r²SCAN": -8.7, "HSE06": -9.3, "DD-PBE0": -9.5, "HISS": -10.4, "HSE06, relaxed": -9.3}, "range_in_decades": 1.7, "H's_rate_over_D's": 1.4}}}]}], "note_on_the_runs": "A run of rough relaxations has up to four, with the time of all and the steps of the longest.", "run_times": ["rough r²SCAN relaxations of a search, in our DFT code, 32 runs (156 atoms): 328 to 1,178 s each on 4 vCPUs (AMD EPYC, AMD EPYC 9755, Intel Xeon).", "rough r²SCAN bands, with their saddles and descents, in our DFT code, 44 runs (156 atoms): 130 to 3,241 s each on 4 vCPUs (AMD EPYC, Intel Xeon).", "rough r²SCAN bands, with their saddles and descents, in our DFT code, 25 runs (156 atoms): 157 to 2,188 s each on 8 vCPUs (AMD EPYC 9755).", "r²SCAN saddle search and single point, in our DFT code, 3 runs (156 atoms): 17 to 27 s each on one H100.", "single points in HSE06, DD-PBE0, HISS, with the search for lower states, in our DFT code, 6 runs (156 atoms): 35 to 44 s each on one H100.", "HSE06 saddle search and single point, in our DFT code, 3 runs (156 atoms): 25 to 27 s each on one H100.", "r²SCAN relaxation and single point, in our DFT code, 3 runs (156 atoms): 13 to 22 s each on one H100.", "HSE06 relaxation and single point, in our DFT code, 3 runs (156 atoms): 20 to 21 s each on one H100.", "the whole cell's rough r²SCAN force constants, by finite differences, in our DFT code, 4 runs (156 atoms): 143 to 149 s each on one H100."]}